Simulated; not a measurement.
{"property": "how strain changes a point defect's energies", "host": "quartz-type GeO2", "formula": "GeO2", "defect": "Al on a site of Ge paired with a vacancy of O", "symbol": "Al_Ge–v_O", "method": "Plane-wave PAW DFT, in a supercell of 126 sites with one k-point away from Γ, Gaussian smearing of 0.01 eV and no symmetry, at 0 K and without vibrations, dispersion or spin–orbit coupling. Each charge starts from its own lowest site, structure and spin, which a search of many sites, rebonded shapes and random moves had found in r²SCAN and HSE06, without strain and with an older build. HSE06 relaxed the atoms to 0.005 eV/Å without strain, and to 0.01 at each strain of the series. DD-r²SCAN and r²SCAN each moved the atoms again, without strain. Each method has its own lattice and elastic constants, and its cutoff's middle is 510 eV in HSE06, 570 eV in DD-r²SCAN and 570 eV in r²SCAN. DD-r²SCAN is a dielectric-dependent global hybrid on r²SCAN, whose 33.9% of exact exchange is the inverse of r²SCAN's optical permittivity. Each relaxed cell was searched for lower electronic states, with an open shell's net spin held. A strained one starts from the unstrained structure and magnetic order, so another form may come lower under strain. Dipoles come from the stress less the perfect supercell's, averaged over the defect's own symmetry. Charged formation energies have Kumagai and Oba's correction, with r²SCAN's static permittivity and its slope in the strain. Their dipoles take the band edge's own slope, in place of the program's estimated offset.", "known_error": "Against measurements, and as a share of their mean size, HSE06 missed the volumes of 12 dopants in Si, Ge, GaAs and diamond by 20% on average, the pressure shifts of 16 levels in Si, Ge, GaAs and InP by 19%, and the traceless dipoles of 6 defects in Si and diamond by 26%, with every clear sign right. Most of those levels' shifts are largely the band's own. No other host was checked, and so no oxide or nitride.", "definitions": "Strain and stress are positive in tension. The conventional cell's a lies along x and its b in the plane of x and y, and tensors are listed as xx, yy, zz, yz, xz and xy. The elastic dipole is minus the formation energy's slope in the strain, with the atoms' chemical potentials fixed. The relaxation volume is that energy's slope in the pressure, where 1 Å³ is 6.24 meV/GPa. It's the crystal's change of volume at a fixed number of sites. An atom's listed neighbours are only its nearest, and may leave out bonds that are over about a tenth longer. So these volumes and the series leave out the new site that a vacancy's atom may take elsewhere, which its formation volume and enthalpy would include. A charged defect's values depend on where its electrons go, and have the Fermi level tied to the valence band's top unless they name the conduction band. Where a strain splits either edge, dipoles and slopes take its mean, while the series takes the highest valence state and the lowest conduction one. Under biaxial strain the crystal is a film on the named plane with a free face, and under uniaxial stress a bar along the named direction with free sides, both by linear elasticity. Slopes are for the printed orientation under each equivalent plane or direction. The series takes at each sign the one that lowers the energy most, as if the defect could turn. Each charge is oriented and turned by itself, so the difference of two charges' printed slopes needn't be a level's. The values hold only for the printed form and its copies under the host's symmetry. Any form on an unlike site or along an unlike bond wasn't strained, though it can lie close in energy and have slopes of the other sign.", "notes": ["At the charge -1: In the search this pair lay above its separated parts at every Fermi level, so it isn't bound, and would last only while they can't move.", "By the search it can also take the charge +2, at which it wasn't strained.", "All the methods share a supercell and k-point that needn't have the host's symmetry. Where an unpaired electron has nearly equal orbitals to choose from, that can pick one or turn the dipole.", "At a biaxial strain of +1% in HSE06, the charge +1 may have changed its form, as an atom moved 0.44 Å.", "At a biaxial strain of +2% in HSE06, the charge +1 may have changed its form, as an atom moved 0.48 Å."], "host_crystal": {"space_group": "P3_121", "a_b_c_Å": {"HSE06": [5.066, 5.066, 5.698], "DD-r²SCAN": [4.996, 4.996, 5.633], "r²SCAN": [4.987, 4.987, 5.675]}, "volume_per_atom_Å3": {"HSE06": 14.07, "DD-r²SCAN": 13.53, "r²SCAN": 13.58}, "bulk_modulus_GPa": {"HSE06": 37, "DD-r²SCAN": 39, "r²SCAN": 40}, "elastic_constants_in_HSE06_GPa": {"C11": 62, "C12": 19, "C13": 22, "C14": -3, "C24": 3, "C33": 99, "C44": 37, "C56": -3, "C66": 22}, "band_gap_eV": {"HSE06": 5.51, "DD-r²SCAN": 7.84, "r²SCAN": 4.22}, "gap_under_pressure_meV_per_GPa": {"HSE06": 56.0, "DD-r²SCAN": 51.3, "r²SCAN": 41.7}, "dipole_to_add_per_unit_charge_for_the_conduction_band_in_HSE06_eV": [2.2, 2.2, 1.5, 0.0, 0.0, 0.0]}, "states": [{"charge": 1, "net_spin_μB": 0, "structure_in_HSE06": {"point_group_within_0.1_Å": "1", "in_words": "One Al lies between the sites, with 3 O at 1.70 to 1.72 Å and 1 O at 2.00 Å. One Ge lies between the sites, with 3 O at 1.71 to 1.73 Å and 1 O at 2.10 Å. A site of Ge, which in the perfect crystal has 4 neighbours at a mean 1.74 Å, is empty, with 2 O at 1.76 to 1.79 Å and 1 O at 1.96 Å from its middle. A site of Ge, which in the perfect crystal has 4 neighbours at a mean 1.74 Å, is empty, with 3 O at 1.80 to 1.99 Å from its middle. In all, the count of empty sites is 3, and that of guests and atoms off their own sites 2. The host's other largest moves are O by 0.45 Å, O by 0.43 Å, O by 0.42 Å and O by 0.32 Å.", "nearest_atoms_Å": ["Ge -2.45 -0.03 -1.25", "Al 2.14 0.53 1.80", "O -1.77 1.03 -2.40", "O 3.11 0.56 0.40", "O 1.46 -0.95 2.33", "O -2.13 -1.67 -1.60", "O 0.94 1.75 1.78", "O -2.20 0.44 0.41", "O 3.56 0.79 3.17", "O -4.43 -0.19 -0.56"]}, "Bader_charges_and_volumes_in_HSE06": "Al +2.58 e and 3.7 Å³; Ge +2.52 e and 8.3 Å³; the perfect host's Ge +2.60 e and 7.5 Å³; the perfect host's O -1.30 e and 17.3 Å³", "elastic_dipole_eV": {"HSE06": [-8.6, 1.1, 0.6, 0.8, -1.9, -5.1], "DD-r²SCAN": [-9.4, 1.5, 1.1, 1.0, -2.4, -5.6], "r²SCAN": [-7.5, 1.9, 1.5, 1.2, -2.6, -4.7]}, "relaxation_volume_Å3": {"HSE06": -12.5, "DD-r²SCAN": -12.5, "r²SCAN": -8.2}, "relaxation_volume_with_the_Fermi_level_at_the_conduction_band_Å3": {"HSE06": -3.5, "DD-r²SCAN": -4.3, "r²SCAN": -1.6}, "slopes_of_the_formation_energy": {"meV_per_%_of_biaxial_strain": {"(0 0 1)": {"HSE06": 78, "DD-r²SCAN": 83, "r²SCAN": 62}}, "meV_per_%_of_strain_under_uniaxial_stress": {"[1 0 0]": {"HSE06": 89, "DD-r²SCAN": 99, "r²SCAN": 83}, "[1 1 0]": {"HSE06": 55, "DD-r²SCAN": 60, "r²SCAN": 45}, "[0 1 0]": {"HSE06": -58, "DD-r²SCAN": -68, "r²SCAN": -64}}}}, {"charge": 0, "net_spin_μB": 1, "structure_in_HSE06": {"point_group_within_0.04_Å": "1", "in_words": "One Al lies between the sites, with 3 O at 1.70 to 1.72 Å and 1 O at 1.98 Å. A site of O, which in the perfect crystal has 2 neighbours at a mean 1.74 Å, is empty, with 1 Ge at 1.69 Å from its middle. A site of Ge, which in the perfect crystal has 4 neighbours at a mean 1.74 Å, is empty, with 3 O at 1.79 to 1.95 Å from its middle. The host's other largest moves are O by 0.46 Å. The largest moments, in μB, are 0.61 on Ge.", "nearest_atoms_Å": ["Al 0.88 -0.51 -1.07", "O 1.83 -0.49 0.34", "Ge -2.49 0.30 1.76", "O 0.15 0.94 -1.62", "O -0.31 -1.74 -1.02", "O 2.30 -0.77 -2.43"]}, "Bader_charges_and_volumes_in_HSE06": "Al +2.58 e and 3.6 Å³", "elastic_dipole_eV": {"HSE06": [1.1, 0.9, -0.2, 0.6, 2.2, 2.7], "DD-r²SCAN": [0.6, 0.8, -0.5, 0.7, 2.5, 2.9], "r²SCAN": [0.6, 0.9, -0.4, 0.6, 2.4, 2.7]}, "relaxation_volume_Å3": {"HSE06": 3.3, "DD-r²SCAN": 2.1, "r²SCAN": 2.2}, "slopes_of_the_formation_energy": {"meV_per_%_of_biaxial_strain": {"(0 0 1)": {"HSE06": -21, "DD-r²SCAN": -16, "r²SCAN": -17}}, "meV_per_%_of_strain_under_uniaxial_stress": {"[1 0 0]": {"HSE06": -9, "DD-r²SCAN": -5, "r²SCAN": -3}, "[1 1 0]": {"HSE06": -38, "DD-r²SCAN": -40, "r²SCAN": -38}, "[0 1 0]": {"HSE06": 24, "DD-r²SCAN": 28, "r²SCAN": 24}}}}, {"charge": -1, "net_spin_μB": 0, "structure_in_HSE06": {"point_group_within_0.1_Å": "1", "in_words": "One Al has 3 O at 1.72 to 1.74 Å, and lies 0.17 Å from a site of Ge, which in the perfect crystal has 4 neighbours at a mean 1.74 Å. A site of O, which in the perfect crystal has 2 neighbours at a mean 1.74 Å, is empty, with 1 Ge at 1.36 Å and 1 Al at 1.63 Å from its middle. The host's other largest moves are Ge by 0.39 Å and O by 0.34 Å.", "nearest_atoms_Å": ["Al -0.47 0.13 0.67", "Ge 0.89 -1.44 -0.97", "O -1.37 1.40 -0.05", "O -1.54 -1.08 1.27", "O 0.59 0.68 1.93"]}, "Bader_charges_and_volumes_in_HSE06": "Al +2.51 e and 4.3 Å³", "elastic_dipole_eV": {"HSE06": [-0.3, 0.7, -2.7, -3.0, 0.7, 0.6], "DD-r²SCAN": [-0.6, 0.8, -3.1, -3.0, 0.6, 0.5], "r²SCAN": [-0.8, 0.8, -3.3, -2.7, 0.7, 0.6]}, "relaxation_volume_Å3": {"HSE06": -1.7, "DD-r²SCAN": -2.0, "r²SCAN": -2.2}, "relaxation_volume_with_the_Fermi_level_at_the_conduction_band_Å3": {"HSE06": -10.6, "DD-r²SCAN": -10.2, "r²SCAN": -8.9}, "slopes_of_the_formation_energy": {"meV_per_%_of_biaxial_strain": {"(0 0 1)": {"HSE06": -15, "DD-r²SCAN": -15, "r²SCAN": -15}}, "meV_per_%_of_strain_under_uniaxial_stress": {"[1 0 0]": {"HSE06": 4, "DD-r²SCAN": 6, "r²SCAN": 6}, "[1 1 0]": {"HSE06": -18, "DD-r²SCAN": -18, "r²SCAN": -17}, "[0 1 0]": {"HSE06": -3, "DD-r²SCAN": -5, "r²SCAN": -4}}}}], "levels": [{"transition": "(+1/0)", "above_the_valence_band_eV": {"HSE06": 3.35, "DD-r²SCAN": 4.56, "r²SCAN": 2.51}, "growth_of_its_distance_from_the_valence_band_meV_per_GPa": {"HSE06": 99, "DD-r²SCAN": 91, "r²SCAN": 65}, "growth_of_its_distance_from_the_conduction_band_meV_per_GPa": {"HSE06": -43, "DD-r²SCAN": -40, "r²SCAN": -23}}, {"transition": "(0/-1)", "above_the_valence_band_eV": {"HSE06": 3.62, "DD-r²SCAN": 4.93, "r²SCAN": 2.75}, "growth_of_its_distance_from_the_valence_band_meV_per_GPa": {"HSE06": -31, "DD-r²SCAN": -26, "r²SCAN": -28}, "growth_of_its_distance_from_the_conduction_band_meV_per_GPa": {"HSE06": 87, "DD-r²SCAN": 77, "r²SCAN": 69}}], "agreement_of_the_methods": "Each of the defect's volumes and slopes has 3 methods. Of the 19 that aren't close to zero, they agree on every sign, and their range is a median 20% of the largest size. They agree on the order of the charges' volumes.", "series_in_HSE06": {"hydrostatic_pressure": {"volume_change_%": [-1.5, 0.0, 1.5], "pressure_GPa": [0.57, 0.0, -0.55], "band_gap_eV": [5.543, 5.513, 5.48], "charge_+1": {"change_in_formation_energy_meV": [-43, 0, 43], "the_same_at_the_conduction_band_meV": [-13, 0, 10], "mean_distance_from_Al_to_its_3_nearest_O_Å": [1.709, 1.71, 1.711]}, "charge_0": {"change_in_formation_energy_meV": [10, 0, -14], "mean_distance_from_Al_to_its_3_nearest_O_Å": [1.709, 1.71, 1.711], "mean_distance_from_an_empty_site_of_O_to_its_neighbours_less_any_that_has_left_its_site_Å": [1.674, 1.694, 1.713]}, "charge_-1": {"change_in_formation_energy_meV": [-5, 0, 2], "mean_distance_from_Al_to_its_3_nearest_O_Å": [1.726, 1.726, 1.726], "mean_distance_from_an_empty_site_of_O_to_its_neighbours_Å": [1.493, 1.493, 1.492]}, "(+1/0)_above_the_valence_band_eV": [3.402, 3.35, 3.292], "(0/-1)_above_the_valence_band_eV": [3.601, 3.616, 3.632]}, "biaxial_strain_on_(0 0 1)": {"strain_%": [-2.0, -1.0, 0.0, 1.0, 2.0], "stress_GPa": [-1.51, -0.73, 0.0, 0.7, 1.36], "volume_change_per_unit_strain": 1.55, "band_gap_eV": [5.557, 5.546, 5.513, 5.474, 5.432], "rise_of_the_valence_top_beyond_its_mean_slope_meV": [26, 3, 0, 0, 0], "charge_+1": {"change_in_formation_energy_meV": [-132, -75, 0, 67, 63], "the_same_at_the_conduction_band_meV": [-88, -42, 0, 28, -18], "mean_distance_from_Al_to_its_3_nearest_O_Å": [1.708, 1.708, 1.71, 1.712, 1.713]}, "charge_0": {"change_in_formation_energy_meV": [30, 18, 0, -24, -54], "mean_distance_from_Al_to_its_3_nearest_O_Å": [1.708, 1.709, 1.71, 1.711, 1.712], "mean_distance_from_an_empty_site_of_O_to_its_neighbours_less_any_that_has_left_its_site_Å": [1.657, 1.676, 1.694, 1.711, 1.73]}, "charge_-1": {"change_in_formation_energy_meV": [3, 13, 0, -18, -39], "mean_distance_from_Al_to_its_3_nearest_O_Å": [1.725, 1.726, 1.726, 1.726, 1.727], "mean_distance_from_an_empty_site_of_O_to_its_neighbours_Å": [1.497, 1.495, 1.493, 1.491, 1.488]}, "(+1/0)_above_the_valence_band_eV": [3.512, 3.443, 3.35, 3.258, 3.233], "(0/-1)_above_the_valence_band_eV": [3.589, 3.611, 3.616, 3.622, 3.631]}, "uniaxial_stress_along_[1 0 0]_unless_another_is_named": {"strain_%": [-1.0, 0.0, 1.0], "stress_GPa": [-0.52, 0.0, 0.54], "volume_change_per_unit_strain": 0.58, "band_gap_eV": [5.525, 5.513, 5.498], "charge_+1": {"direction": ["[1 0 0]", null, "[0 1 0]"], "change_in_formation_energy_meV": [-92, 0, -60], "the_same_at_the_conduction_band_meV": [-80, 0, -75], "mean_distance_from_Al_to_its_3_nearest_O_Å": [1.709, 1.71, 1.71]}, "charge_0": {"direction": ["[0 1 0]", null, "[1 1 0]"], "change_in_formation_energy_meV": [-24, 0, -39], "mean_distance_from_Al_to_its_3_nearest_O_Å": [1.71, 1.71, 1.711], "mean_distance_from_an_empty_site_of_O_to_its_neighbours_less_any_that_has_left_its_site_Å": [1.691, 1.694, 1.693]}, "charge_-1": {"direction": ["[1 0 0]", null, "[1 1 0]"], "change_in_formation_energy_meV": [-5, 0, -19], "mean_distance_from_Al_to_its_3_nearest_O_Å": [1.726, 1.726, 1.726], "mean_distance_from_an_empty_site_of_O_to_its_neighbours_Å": [1.492, 1.493, 1.492]}, "(+1/0)_above_the_valence_band_eV": [3.417, 3.35, 3.371], "(0/-1)_above_the_valence_band_eV": [3.635, 3.616, 3.636]}}, "run_times": ["HSE06 relaxation and search for lower states of the perfect supercell, in the DFT code (126 atoms): 28 s on one H200.", "HSE06 relaxation and search for lower states, in the DFT code, 3 runs (125 atoms): 26 to 30 s each on one H100.", "HSE06 relaxations and searches for lower states under strain of the perfect supercell, in the DFT code, 5 runs (126 atoms): 38 to 70 s each on one H200.", "HSE06 relaxations and searches for lower states under strain, in the DFT code, 3 runs (125 atoms): 143 to 173 s each on one H100.", "DD-r²SCAN relaxation and search for lower states of the perfect supercell, in the DFT code (126 atoms): 34 s on one H200.", "DD-r²SCAN relaxation and search for lower states, in the DFT code, 3 runs (125 atoms): 36 to 37 s each on one H100.", "r²SCAN relaxation and search for lower states of the perfect supercell, in the DFT code (126 atoms): 163 s on 8 vCPUs (AMD EPYC).", "r²SCAN relaxation and search for lower states, in the DFT code, 3 runs (125 atoms): 177 to 308 s each on 8 vCPUs (AMD EPYC 9755)."]}